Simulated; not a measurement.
{"title": "Electromigration barriers: the Au antisite with a vacancy in AuAl2", "crystal": {"formula": "AuAl2", "structure": "fluorite", "space group": "Fm-3m (225)", "r²SCAN conventional cell's edges in Å, and its angles": [6.012, 6.012, 6.012, 90.0, 90.0, 90.0]}, "method": "Plane-wave PAW DFT in our DFT code, in a periodic cell of 96 sites, at the perfect crystal's lattice at 0 K, with no spin–orbit coupling or zero-point energy. The learned potential PET-MAD proposed the starting structures, and gives none of the values. Structures and vibrations are r²SCAN's, without spin, with 0.25 eV of Gaussian smearing and k-points about 0.26 Å⁻¹ apart. Energies are single points on an interpolated mesh that is three times as fine, extrapolated from 0.15 eV of smearing to none, each with a search for lower electronic and magnetic states at 0.37 Å⁻¹. PBEsol and RPBE take those structures, scaled to their own volumes of the crystal. The smooth cutoff's middle is 420 eV in r²SCAN and 360 eV in the others. Each energy is corrected to zero pressure, by r²SCAN's stress and bulk modulus. The vibrations of form 2, form 3, form 4, the saddle of hop 1, the saddle of hop 4 and the saddle of hop 5 were run separately.", "lab_check": "This method missed its lab check. The main method differed from the measured values of 12 energies of vacancies' formation and migration by 12% on average; 5 elements' activation energies of self-diffusion by 3% on average; 5 elements' diffusion coefficients at high temperatures by a factor of 6.9 on average (all too low); 7 tracers' activation energies in compounds by 27% on average (5 too high); and 4 tracers' diffusion coefficients in compounds by a factor of 110 on average (all too low). Those are in Al, Co, Cu, Mo, MoSi2, Ni2Si, Ni3Al, NiAl, TiAl and W, and we found no firm value for Ru, Rh or Ir. Only the compounds' tracers were outside our limits. Compounds were taken as exactly stoichiometric, though a slight excess of one element can move their energies by more than these misses.", "our_tests": "In r²SCAN, in five or six crystals of high symmetry, cells of over twice the size moved 24 single defects' formation energies by 2% on average (0.13 eV at most), and 10 vacancies' barriers by 2% (0.08 eV). One of those cells' 9 searches for an interstitial missed its lowest form, by 0.2 eV. Denser k-points moved such energies by under 1% on average, and prefactors by up to threefold. A second search, on another potential, repeated 20 of 20 defects' barriers, and VASP's single points differed on 13 by under 1% on average (0.04 eV at most). A search can still miss a lower form or route. ", "about": "As this defect travels it carries 2 Al atoms the other way and 1 Au atom with it. A migration barrier is the highest saddle of the lowest route found on which the defect advances without end, over the lowest form that has the same atoms, which needn't lie on that route. How much it carries depends on its number too, so the activation energy adds its formation energy, with atoms taken from or given to the bulk. That is an effective energy at 300 °C, with the chemical potentials that the bulk's single defects set at the exact composition. Rates are from classical harmonic transition-state theory, with the forms in equilibrium with each other, and are poor for barriers under about 0.15 eV. All methods use r²SCAN's vibrations of all the free atoms, in which any mode under 1.0 THz counts as that, but for a saddle's unstable one. Diffusion is that of a walk on the listed hops. A hop with no prefactor of its own takes that of r²SCAN's limiting one, and a form with no vibrations of its own takes the entropy of r²SCAN's lowest. The walk's count of parallel paths can be threefold off. The temperatures stand for a working chip, an accelerated test and the hottest step in making its wiring, at zero pressure. The current's force isn't calculated here. Lengths are in Å, volumes in Å³, charges in e and moments in μB. Bader charges are rough, and are left out where the program found their basins unstable.", "search": {"about": "The potential tried hops of near atoms of either element into an empty site, and of two in a chain where one alone fell back. The defect had to stay within about 5 Å across, with at most three further misplaced atoms or empty sites. It sought no saddle over 7 eV. r²SCAN screened the likely hops by single points, and refined the lowest routes by climbing-image elastic bands.", "on the potential": {"forms": 41, "elastic bands": 141}, "in r²SCAN": {"single points": 28, "relaxations": 8, "elastic bands": 6}}, "effective formation energy of its lowest form, eV": {"r²SCAN": 2.92, "PBEsol": 2.93, "RPBE": 2.32, "spread": "0.61 eV, or 22% of their mean size"}, "binding energy of form 1 against its parts far apart (Al vacancy and Au on Al's site), in eV, positive if bound": {"r²SCAN": 0.05, "PBEsol": 0.04, "RPBE": 0.04}, "supercell": [[0.0, 12.0242, 0.0], [0.0, 0.0, 12.0242], [12.0242, 0.0, 0.0]], "perfect crystal, in r²SCAN": {"Al": {"mean Bader charge": 1.91, "mean Bader volume": 7.7}, "Au": {"mean Bader charge": -3.81, "mean Bader volume": 39.0}}, "forms, with energies over each method's lowest": [{"form": 1, "energy, eV": {"r²SCAN": 0.0, "PBEsol": 0.0, "RPBE": 0.0}, "in r²SCAN": {"parts": [{"part": "Al vacancy", "neighbours": {"Au": "1 at 2.34, 3 at 2.61", "Al": "3 at 3.00, 3 at 3.02"}, "neighbours in the perfect cell": {"Au": "4 at 2.60", "Al": "6 at 3.01"}, "neighbours' mean Bader charges": {"Au": -3.11, "Al": 1.86}}, {"part": "Au on Al's site", "neighbours": {"Au": "3 at 2.76, 1 at 2.88", "Al": "3 at 2.92, 3 at 2.94"}, "Bader charge": -0.72, "Bader volume": 24.7}], "the parts' distances from each other, from an antisite's lattice site": [5.21], "structure": {"elements, in order": "Al62Au33", "positions": [[10.5248, 4.5096, 4.5098], [10.5433, 4.534, 1.5031], [1.5166, 7.5016, 4.5308], [10.5438, 1.5031, 4.5345], [1.5162, 4.5306, 7.5018], [1.4923, 1.4934, 1.4932], [4.4796, 4.5385, 1.4933], [7.5038, 7.5079, 4.4949], [7.5249, 7.5258, 1.4932], [10.5695, 10.4728, 4.5561], [10.5421, 10.5002, 1.5114], [1.5103, 1.5143, 4.495], [4.4797, 1.4937, 4.5386], [7.5036, 4.495, 7.5078], [7.5247, 4.5384, 4.5386], [10.5323, 7.5183, 7.5187], [10.5223, 7.5099, 4.5054], [1.4998, 10.5099, 7.5186], [7.5249, 1.4932, 7.5258], [10.5682, 4.5552, 10.4739], [10.5221, 4.5056, 7.5104], [1.4996, 7.5184, 10.5099], [10.5415, 1.5114, 10.5008], [1.5102, 4.495, 1.5143], [1.4986, 7.5196, 1.4967], [4.5086, 10.5176, 4.5096], [4.484, 10.499, 1.503], [7.4891, 1.5292, 4.4411], [1.509, 4.5079, 4.5076], [4.4874, 7.5018, 7.5016], [4.5104, 7.5092, 4.5075], [7.5173, 10.5231, 7.5196], [7.5152, 10.4986, 4.5342], [10.5193, 1.5008, 7.5198], [1.4984, 1.4971, 7.5198], [4.5083, 4.5099, 10.5174], [4.5104, 4.5078, 7.5093], [7.5171, 7.5199, 10.523], [7.521, 7.5196, 7.5196], [10.5181, 10.5242, 10.5243], [10.5167, 10.5256, 7.5246], [1.4983, 1.5009, 10.523], [4.484, 1.5033, 10.4989], [7.4885, 4.4423, 1.5294], [7.5147, 4.5342, 10.499], [10.5193, 7.5196, 1.5011], [10.5166, 7.5242, 10.5256], [1.4985, 10.5232, 1.5009], [1.5082, 10.5202, 4.5054], [4.5232, 1.5145, 7.5077], [1.4897, 7.5285, 7.5283], [4.4627, 10.4738, 10.4734], [4.5127, 10.5204, 7.5101], [7.5119, 1.506, 10.6015], [1.5077, 4.5057, 10.52], [4.5231, 7.5082, 1.5142], [4.5125, 7.5103, 10.5199], [7.5125, 10.6025, 1.5063], [7.5067, 10.5005, 10.5006], [10.4402, 1.5057, 1.5064], [1.4938, 10.5258, 10.5255], [4.5762, 1.5296, 1.5292], [5.9014, -0.0827, -0.083], [9.1002, 3.1166, -0.0826], [9.1023, -0.0838, 3.1178], [-0.0197, 0.0068, 0.0068], [3.0136, 2.9961, -0.0004], [6.0219, 6.0047, -0.0002], [9.0115, 9.0378, 0.0068], [3.014, 0.0002, 2.9957], [5.8575, 3.1608, 3.1604], [9.0181, 6.0041, 2.996], [6.0225, 0.0, 6.0041], [9.0183, 2.9957, 6.0045], [9.0114, 0.0066, 9.0379], [0.0206, 6.0182, 0.0054], [2.9998, 8.9976, 0.0052], [-0.0191, 2.997, 2.9971], [3.0007, 6.0176, 3.0079], [6.0213, 9.0374, 2.9968], [0.021, 0.0053, 6.0185], [3.0008, 3.0082, 6.0175], [6.0099, 6.0172, 6.0171], [9.0128, 8.997, 6.0184], [2.9999, 0.0057, 8.9972], [6.0211, 2.997, 9.0373], [9.0124, 6.0182, 8.9974], [0.0234, 8.9948, 3.013], [-0.007, 6.015, 6.0151], [3.0033, 9.0253, 6.0149], [0.0227, 3.013, 8.9953], [3.003, 6.0151, 9.0249], [6.0051, 8.9953, 8.9949], [-0.0071, 9.0252, 9.0254], [7.519, 1.4983, 1.5011]]}}}, {"form": 2, "energy, eV": {"r²SCAN": 0.01, "PBEsol": 0.07, "RPBE": 0.04}, "in r²SCAN": {"parts": ["Al vacancy", "Au on Al's site"], "the parts' distances from each other, from an antisite's lattice site": [3.01], "its vibrations' entropy over form 1's, with thermal expansion, in k": -1.4, "its share of these defects at 300 °C": 0.08}}, {"form": 3, "energy, eV": {"r²SCAN": 0.02, "PBEsol": 0.01, "RPBE": 0.02}, "in r²SCAN": {"parts": ["Al vacancy", "Au on Al's site"], "the parts' distances from each other, from an antisite's lattice site": [4.25], "its vibrations' entropy over form 1's, with thermal expansion, in k": -0.4, "its share of these defects at 300 °C": 0.43}}, {"form": 4, "energy, eV": {"r²SCAN": 0.02, "PBEsol": 0.0, "RPBE": 0.02}, "in r²SCAN": {"parts": ["Al vacancy", "Au on Al's site"], "the parts' distances from each other, from an antisite's lattice site": [5.21], "its vibrations' entropy over form 1's, with thermal expansion, in k": 0.0, "its share of these defects at 300 °C": 0.2}}, {"form": 5, "energy, eV": {"r²SCAN": 0.25, "PBEsol": 0.28, "RPBE": 0.22}, "in r²SCAN": {"parts": ["Al vacancy", "Al vacancy", {"part": "Au interstitial", "neighbours": {"Al": "2 at 2.64, 2 at 2.76, 2 at 2.78", "Au": "1 at 2.86, 4 at 3.04, 1 at 3.18"}}], "the parts' distances from each other": [4.25, 2.52, 2.52]}}, {"form": 6, "energy, eV": {"r²SCAN": 0.36, "PBEsol": 0.36, "RPBE": 0.31}, "in r²SCAN": {"parts": ["Al vacancy", "Al vacancy", {"part": "Au interstitial", "neighbours": {"Al": "6 at 2.70", "Au": "6 at 3.03"}}], "the parts' distances from each other": [5.21, 2.61, 2.6]}}, {"form": 7, "energy, eV": {"r²SCAN": 0.39, "PBEsol": 0.42, "RPBE": 0.32}, "in r²SCAN": {"parts": ["Al vacancy", "Al vacancy", {"part": "Au interstitial", "neighbours": {"Al": "4 at 2.70, 2 at 2.96", "Au": "2 at 2.85, 2 at 3.03, 2 at 3.31"}}], "the parts' distances from each other": [3.01, 2.32, 2.32]}}], "hops, with energies likewise": [{"hop": 1, "from form": 3, "to form": 5, "moves": ["Au goes 2.49 Å along about ⟨111⟩, from Al's site to off the sites"], "saddle, eV": {"r²SCAN": 0.63, "PBEsol": 0.7, "RPBE": 0.52}, "r²SCAN Vineyard prefactor from form 1, THz": 0.073}, {"hop": 2, "from form": 7, "to form": 2, "moves": ["Au goes 2.36 Å along about ⟨111⟩, from off the sites to Al's site"], "saddle, eV": {"r²SCAN": 0.65, "PBEsol": 0.73, "RPBE": 0.56}}, {"hop": 3, "from form": 3, "to form": 2, "moves": ["Al goes 3.03 Å along about ⟨100⟩, from Al's site to Al's site"], "saddle, eV": {"r²SCAN": 0.93, "PBEsol": 0.86, "RPBE": 0.77}, "r²SCAN Vineyard prefactor from form 1, THz": 3.6}, {"hop": 4, "from form": 5, "to form": 6, "moves": ["Al goes 3.05 Å along about ⟨001⟩, from Al's site to Al's site"], "saddle, eV": {"r²SCAN": 1.06, "PBEsol": 0.98, "RPBE": 0.86}, "r²SCAN Vineyard prefactor from form 1, THz": 3.0}, {"hop": 5, "from form": 5, "to form": 7, "moves": ["Al goes 3.12 Å along about ⟨010⟩, from Al's site to Al's site"], "saddle, eV": {"r²SCAN": 1.14, "PBEsol": 1.08, "RPBE": 0.92}, "r²SCAN Vineyard prefactor from form 1, THz": 2.2}], "directions": {"in any direction": {"the hops in one period of r²SCAN's route, each in some orientation and sense": [3, 3, 3, 3, 1, 1], "limiting hop": {"r²SCAN": 3, "PBEsol": 3, "RPBE": 3}, "migration barrier, eV": {"r²SCAN": 0.93, "PBEsol": 0.86, "RPBE": 0.77, "spread": "0.16 eV, or 18% of their mean size"}, "activation energy, with its formation, eV": {"r²SCAN": 3.85, "PBEsol": 3.79, "RPBE": 3.09, "spread": "0.76 eV, or 21% of their mean size"}, "r²SCAN migration volume": 4.6, "r²SCAN barrier in the fixed cell, with the structures' own k-points and smearing, eV": {"our DFT code": 0.95, "VASP's single points on our DFT code's structures": 0.93}, "rates": {"r²SCAN unstable mode, i THz": 1.7, "r²SCAN Vineyard prefactor from form 1, in the fixed cell, THz": 3.6, "modes too soft to be harmonic, which count as 1.0 THz, with a slightly unstable one negative": [0.7], "prefactor with thermal expansion, as used, THz": 13.0, "log10 of the passages over one such saddle each way, per second, over the number of defects in the lowest form": {"100 °C": {"r²SCAN": 0.6, "PBEsol": 1.6, "RPBE": 2.7, "spread": 2.1}, "300 °C": {"r²SCAN": 5.0, "PBEsol": 5.6, "RPBE": 6.3, "spread": 1.3}, "400 °C": {"r²SCAN": 6.2, "PBEsol": 6.7, "RPBE": 7.3, "spread": 1.1}}}, "log10 of the defect's own diffusion coefficient at 300 °C, in cm²/s": {"r²SCAN": -11.0, "PBEsol": -10.5, "RPBE": -9.6}, "limiting saddle, in r²SCAN": {"moving atoms": [{"element": "Al", "off the straight line": 0.94, "neighbours": {"Au": "2 at 2.50, 1 at 2.68, 1 at 3.07", "Al": "1 at 2.82, 1 at 2.94, 1 at 3.01"}, "Bader charge": 1.61, "Bader volume": 10.8}], "structure": {"elements, in order": "Al62Au33", "positions": [[10.518, 4.5333, 4.5442], [1.5151, 7.5377, 4.5242], [10.5095, 1.4932, 4.5471], [1.5241, 4.5246, 7.4956], [1.4722, 1.5283, 1.4923], [4.4765, 4.5732, 4.5283], [4.4859, 4.5399, 1.4961], [7.4832, 7.5624, 4.534], [7.5078, 7.5113, 1.503], [10.582, 10.4672, 4.5657], [10.548, 10.4806, 1.4924], [1.4796, 1.5297, 4.483], [4.4901, 1.506, 4.5134], [7.5048, 4.5189, 7.5246], [7.4993, 4.5467, 4.5742], [10.5369, 7.5372, 7.5061], [10.5324, 7.5408, 4.5221], [1.5048, 10.5254, 7.5138], [7.5101, 1.5013, 7.5138], [10.5916, 4.5848, 10.4281], [10.5277, 4.5109, 7.5085], [1.516, 7.5327, 10.4938], [10.6064, 1.4483, 10.4243], [1.4658, 4.5108, 1.4979], [1.4876, 7.512, 1.5051], [4.4887, 10.5387, 4.5057], [4.479, 10.5208, 1.5004], [7.5355, 1.4945, 4.4504], [1.4557, 4.499, 4.4664], [4.4906, 7.5339, 7.5229], [4.4851, 7.5423, 4.5132], [7.5005, 10.532, 7.5138], [7.497, 10.5015, 4.5332], [10.5256, 1.5045, 7.5083], [1.5296, 1.5053, 7.4933], [4.5122, 4.5007, 10.5257], [4.4946, 4.5101, 7.5146], [7.5192, 7.5252, 10.5169], [7.5034, 7.5425, 7.5165], [10.5196, 10.5054, 10.5037], [10.5359, 10.5286, 7.5211], [1.527, 1.497, 10.5002], [4.4879, 1.4998, 10.4986], [9.0548, 3.7739, 2.1114], [7.5044, 4.5615, 10.4876], [10.5143, 7.4891, 1.5048], [10.5102, 7.5315, 10.5167], [1.5173, 10.5239, 1.4986], [1.5225, 10.5378, 4.5027], [4.5016, 1.5157, 7.4979], [1.5115, 7.5224, 7.5125], [4.482, 10.5071, 10.5018], [4.5163, 10.5342, 7.5032], [7.4896, 1.474, 10.5416], [1.5092, 4.4964, 10.5206], [4.5072, 7.5187, 1.515], [4.4932, 7.5369, 10.4993], [7.5175, 10.568, 1.5164], [7.5174, 10.5141, 10.5015], [10.4723, 1.423, 1.4532], [1.5153, 10.5212, 10.5063], [4.5933, 1.526, 1.5025], [5.958, -0.0511, -0.0517], [9.1459, 3.0509, -0.2803], [9.1181, -0.1384, 3.1097], [0.0098, -0.0168, -0.0235], [3.0114, 2.9985, 0.0069], [5.99, 6.0378, -0.0198], [9.0098, 9.0332, 0.0], [3.004, 0.0441, 2.987], [5.9489, 3.1082, 3.0954], [8.9947, 6.0785, 3.0682], [6.0118, 0.0209, 5.9876], [9.008, 3.0061, 6.0325], [9.0158, -0.0022, 9.0146], [0.0145, 6.0359, -0.029], [2.9973, 8.9987, -0.0007], [-0.1225, 3.0076, 2.9643], [2.9804, 6.0257, 3.0084], [5.995, 9.0385, 3.0039], [0.0162, 0.0131, 6.0094], [2.9973, 3.0238, 5.9721], [5.9907, 6.0458, 6.0326], [9.0184, 9.0257, 6.0268], [3.0111, 0.0015, 9.0012], [6.0074, 3.0039, 9.0219], [9.0198, 6.0494, 8.9773], [0.0174, 9.0167, 3.0083], [0.0097, 6.0255, 6.0089], [3.0051, 9.0347, 6.015], [0.0385, 3.0079, 8.9797], [3.0083, 6.0091, 9.0321], [6.0052, 9.0219, 9.0201], [0.0062, 9.016, 9.0187], [7.6249, 1.5816, 1.518]]}}}}, "for reference, copper's vacancy, calculated alike": {"migration barrier, eV": {"r²SCAN": 0.81, "PBEsol": 0.82, "RPBE": 0.69}, "activation energy, with its formation, eV": {"r²SCAN": 1.96, "PBEsol": 2.07, "RPBE": 1.68}}, "run_times": ["r²SCAN relaxation of the crystal, and its stresses in each functional, in our DFT code (3 atoms): 24 s on 16 vCPUs (AMD EPYC).", "r²SCAN relaxation in our DFT code, 9 runs (95 to 96 atoms): 7 to 10 s each on one H200.", "r²SCAN single point, with a search for lower electronic states, in our DFT code, 13 runs (95 to 96 atoms): 13 to 17 s each on one H200.", "PBEsol single point, with a search for lower electronic states, in our DFT code, 13 runs (95 to 96 atoms): 10 to 14 s each on one H200.", "RPBE single point, with a search for lower electronic states, in our DFT code, 13 runs (95 to 96 atoms): 10 to 18 s each on one H200.", "r²SCAN vibrations in our DFT code, 4 runs (95 to 96 atoms): 12 to 413 s each on one H200.", "search for forms and paths on a learned potential (95 atoms): 622 s on 16 vCPUs (AMD EPYC).", "r²SCAN single points on proposed structures in our DFT code, 5 runs (95 atoms): 10 to 13 s each on one H200.", "r²SCAN climbing-image elastic band in our DFT code, 6 runs (95 atoms): 16 to 25 s each on one H200."]}